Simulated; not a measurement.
{"formula": "CsAgMnSe2", "space_group": "I-4m2", "property": "altermagnetism and spin splitting", "method": {"name": "r²SCAN+rVV10", "program": "dft", "known_error": "Its classing of a given order agreed with a second analysis for all 137 antiferromagnets in our tests, so it is as sure as the calculated order and structure."}, "notes": ["In the calculated order, spins are opposed in all of the Mn–Mn pairs at 4.29 Å and in none at 6.07 Å. The real crystal's pattern can be another.", "The remaining notes are on the crystal's structure and ground state.", "Without a U, the gap in r²SCAN+rVV10 of a compound with moments on an open d shell can be several times too narrow.", "r²SCAN+rVV10 can choose the wrong magnetic order, or give one to a crystal that really has none."], "values": {"is_altermagnet": false, "largest_spin_moment_within_a_sphere_μB": 4.29}, "structure": {"cell": {"a": 4.29, "c": 14.689}, "sites": [["Cs", "2a", 0, 0, 0], ["Ag", "2c", 0, 0.5, 0.25], ["Mn", "2d", 0, 0.5, 0.75], ["Se", "4e", 0, 0, 0.3549]], "relaxed_in": "r²SCAN+rVV10", "starting_structure": "a guess, made by putting other elements into another crystal's structure, and relaxing or resizing it with learned potentials"}, "ground_state": {"method": "r²SCAN+rVV10", "program": "dft", "energy_above_hull_meV_per_atom": 11, "magnetic_order": "antiferromagnetic"}, "notes_on_the_results": {"notes": ["It isn't an altermagnet, since a translation takes one spin's atoms to the other's, which makes the two spins' bands the same at every k-point. None of the orders that were searched is one."]}}